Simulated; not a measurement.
{"formula": "RaAgF4", "space_group": "I4/mcm", "property": "band gap", "method": {"name": "HSE06, without phonons or spin–orbit coupling, but for the values that name the coupling", "program": "dft", "known_error": "We have no test on such magnets, and in our tests on 44 magnetic insulators of 3d metals HSE06 missed the measured gap by 0.7 eV on average."}, "notes": ["Whether the gap is direct is judged in the zone of the magnetic cell, which is twice as large as the crystal's primitive cell and folds its bands.", "That is with the moments along c, and is only an estimate, since a magnet's band edges may be other states in the two methods.", "The remaining notes are on the crystal's structure and ground state.", "Nearly all the compounds of Ra from which the hull is built are copies of like elements' compounds, so a missing competing phase is likelier than usual.", "r²SCAN can choose the wrong magnetic order, or give one to a crystal that really has none."], "structure": {"cell": {"a": 6.242, "c": 11.637}, "sites": [["Ag", "4d", 0, 0.5, 0], ["Ra", "4a", 0, 0, 0.25], ["F", "16l", 0.1713, 0.6713, 0.1234]], "relaxed_in": "r²SCAN", "starting_structure": "a guess, made by putting other elements into another crystal's structure, with its cell estimated from like compounds, by learned potentials and a fit to DFT's volumes"}, "values": {"band_gap_eV": 3.02, "gap_type": "indirect", "least_direct_gap_eV": 3.14, "band_gap_with_spin_orbit_eV": 2.96, "sizes_of_the_largest_moments_within_atomic_spheres_μB": {"Ag": 0.61}}, "ground_state": {"method": "r²SCAN", "program": "dft", "energy_above_hull_meV_per_atom": 8, "band_gap_eV": 1.3, "band_gap_with_spin_orbit_eV": 1.23, "magnetic_order": "antiferromagnetic"}, "notes_on_the_results": {"notes": ["The gap with spin–orbit coupling is HSE06's, less the 0.06 eV that the coupling takes from the gap in r²SCAN on this structure."]}, "run_times": {"this_property": ["HSE06 single point with band energies (24 atoms, 8 k-points, bands at 3 k-points, spin-polarised): 22 s on 32 vCPUs (AMD EPYC)."]}}